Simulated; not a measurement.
{"series": "The 180° wall on (010), with the tetragonal pattern kept and the polar layers in register, moving so that each oxygen stays within its own tetrahedron of cations, with Sc in place of a cation, with a charge of −1, at (0, 0, 0) of the non-polar parent's cell, in a supercell of 216 sites", "what_changes": "the crystal", "about": "These values are gathered from the members' own records, and the series may have further members that aren't given here. A pair of members is compared in the methods that have both. The methods disagree on it if two put it in opposite orders, each by more than any stated margin, and it's otherwise too close to tell if one is within that margin. Signs are counted likewise. A percentage is null where the mean size is within the margin. Agreement between methods doesn't show that they're right.", "quantities": [{"quantity": "the defect's binding energy to the wall, in eV", "methods_and_checks": ["Plane-wave PAW DFT at 0 K in the DFT code. The structures are r²SCAN+rVV10's, and the other methods are single points on those, scaled to their own lattices. No measured binding energy was found. In cells of 1.5 to 2.25 times the area, those of 54 cases in wurtzites changed on average by 7% of their mean size (one more took another form), three in PbTiO₃ by 27% and nine in HfO₂ by 23%."], "members": [{"member": "HfO₂", "r²SCAN+rVV10": 0.0, "r²SCAN": 0.0, "PBEsol": 0.001, "LDA": 0.002, "HSE06": 0.001}, {"member": "Hf₀.₅Zr₀.₅O₂ (ordered, in planes that alternate along c)", "r²SCAN+rVV10": 0.0, "r²SCAN": 0.0, "PBEsol": 0.001, "LDA": 0.001, "HSE06": 0.001}], "agreement": {"margin": 0.02, "all methods": {"on_each_member's_sign": {"agree": 0, "disagree": 0, "too_close_to_tell": 2}, "on_each_pair's_order": {"agree": 0, "disagree": 0, "too_close_to_tell": 1}}, "r²SCAN against r²SCAN+rVV10": {"on_each_member's_sign": {"agree": 0, "disagree": 0, "too_close_to_tell": 2}, "on_each_pair's_order": {"agree": 0, "disagree": 0, "too_close_to_tell": 1}, "mean_difference": 0.0, "mean_absolute_difference_as_percent_of_the_mean_size": null, "mean_absolute_difference_in_changes_between_members_as_percent_of_their_mean_size": null}, "PBEsol against r²SCAN+rVV10": {"on_each_member's_sign": {"agree": 0, "disagree": 0, "too_close_to_tell": 2}, "on_each_pair's_order": {"agree": 0, "disagree": 0, "too_close_to_tell": 1}, "mean_difference": 0.001, "mean_absolute_difference_as_percent_of_the_mean_size": null, "mean_absolute_difference_in_changes_between_members_as_percent_of_their_mean_size": null}, "LDA against r²SCAN+rVV10": {"on_each_member's_sign": {"agree": 0, "disagree": 0, "too_close_to_tell": 2}, "on_each_pair's_order": {"agree": 0, "disagree": 0, "too_close_to_tell": 1}, "mean_difference": 0.0015, "mean_absolute_difference_as_percent_of_the_mean_size": null, "mean_absolute_difference_in_changes_between_members_as_percent_of_their_mean_size": null}, "HSE06 against r²SCAN+rVV10": {"on_each_member's_sign": {"agree": 0, "disagree": 0, "too_close_to_tell": 2}, "on_each_pair's_order": {"agree": 0, "disagree": 0, "too_close_to_tell": 1}, "mean_difference": 0.001, "mean_absolute_difference_as_percent_of_the_mean_size": null, "mean_absolute_difference_in_changes_between_members_as_percent_of_their_mean_size": null}}}, {"quantity": "the barrier of the step through the defect, as the mean of its two directions, less the clean wall's, in eV", "methods_and_checks": ["Plane-wave PAW DFT at 0 K in the DFT code. The structures are r²SCAN+rVV10's, and the other methods are single points on those, scaled to their own lattices. These barriers are for a periodic cell, and none has been checked against a measurement. In AlN eight defects' effects on one changed by 100% of their mean size, on average, in a cell of twice the area."], "members": [{"member": "HfO₂", "note": "The LDA's value may leave out a well halfway through the step.", "r²SCAN+rVV10": -0.011, "r²SCAN": -0.026, "PBEsol": -0.008, "LDA": 0.011, "HSE06": -0.021}, {"member": "Hf₀.₅Zr₀.₅O₂ (ordered, in planes that alternate along c)", "note": "The LDA's value may leave out a well halfway through the step.", "r²SCAN+rVV10": -0.006, "r²SCAN": -0.02, "PBEsol": -0.002, "LDA": 0.021, "HSE06": -0.011}], "agreement": {"margin": 0.02, "all methods": {"on_each_member's_sign": {"agree": 0, "disagree": 0, "too_close_to_tell": 2}, "on_each_pair's_order": {"agree": 0, "disagree": 0, "too_close_to_tell": 1}}, "r²SCAN against r²SCAN+rVV10": {"on_each_member's_sign": {"agree": 0, "disagree": 0, "too_close_to_tell": 2}, "on_each_pair's_order": {"agree": 0, "disagree": 0, "too_close_to_tell": 1}, "mean_difference": -0.0145, "mean_absolute_difference_as_percent_of_the_mean_size": null, "mean_absolute_difference_in_changes_between_members_as_percent_of_their_mean_size": null}, "PBEsol against r²SCAN+rVV10": {"on_each_member's_sign": {"agree": 0, "disagree": 0, "too_close_to_tell": 2}, "on_each_pair's_order": {"agree": 0, "disagree": 0, "too_close_to_tell": 1}, "mean_difference": 0.0035, "mean_absolute_difference_as_percent_of_the_mean_size": null, "mean_absolute_difference_in_changes_between_members_as_percent_of_their_mean_size": null}, "LDA against r²SCAN+rVV10": {"on_each_member's_sign": {"agree": 0, "disagree": 0, "too_close_to_tell": 2}, "on_each_pair's_order": {"agree": 0, "disagree": 0, "too_close_to_tell": 1}, "mean_difference": 0.0245, "mean_absolute_difference_as_percent_of_the_mean_size": null, "mean_absolute_difference_in_changes_between_members_as_percent_of_their_mean_size": null}, "HSE06 against r²SCAN+rVV10": {"on_each_member's_sign": {"agree": 0, "disagree": 0, "too_close_to_tell": 2}, "on_each_pair's_order": {"agree": 0, "disagree": 0, "too_close_to_tell": 1}, "mean_difference": -0.0075, "mean_absolute_difference_as_percent_of_the_mean_size": null, "mean_absolute_difference_in_changes_between_members_as_percent_of_their_mean_size": null}}}, {"quantity": "the highest climb to pass the defect, in the harder direction, less the clean wall's barrier, in eV", "methods_and_checks": ["Plane-wave PAW DFT at 0 K in the DFT code. The structures are r²SCAN+rVV10's, and the other methods are single points on those, scaled to their own lattices. These barriers are for a periodic cell, and none has been checked against a measurement. In AlN eight defects' effects on one changed by 100% of their mean size, on average, in a cell of twice the area."], "members": [{"member": "HfO₂", "note": "The LDA's value may leave out a well halfway through the step.", "r²SCAN+rVV10": 0.178, "r²SCAN": 0.151, "PBEsol": 0.17, "LDA": 0.21, "HSE06": 0.146}, {"member": "Hf₀.₅Zr₀.₅O₂ (ordered, in planes that alternate along c)", "note": "The LDA's value may leave out a well halfway through the step.", "r²SCAN+rVV10": 0.179, "r²SCAN": 0.153, "PBEsol": 0.174, "LDA": 0.214, "HSE06": 0.149}], "agreement": {"margin": 0.02, "all methods": {"on_each_member's_sign": {"agree": 2, "disagree": 0}, "on_each_pair's_order": {"agree": 0, "disagree": 0, "too_close_to_tell": 1}}, "r²SCAN against r²SCAN+rVV10": {"on_each_member's_sign": {"agree": 2, "disagree": 0}, "on_each_pair's_order": {"agree": 0, "disagree": 0, "too_close_to_tell": 1}, "mean_difference": -0.0265, "mean_absolute_difference_as_percent_of_the_mean_size": 14.8, "mean_absolute_difference_in_changes_between_members_as_percent_of_their_mean_size": null}, "PBEsol against r²SCAN+rVV10": {"on_each_member's_sign": {"agree": 2, "disagree": 0}, "on_each_pair's_order": {"agree": 0, "disagree": 0, "too_close_to_tell": 1}, "mean_difference": -0.0065, "mean_absolute_difference_as_percent_of_the_mean_size": 3.6, "mean_absolute_difference_in_changes_between_members_as_percent_of_their_mean_size": null}, "LDA against r²SCAN+rVV10": {"on_each_member's_sign": {"agree": 2, "disagree": 0}, "on_each_pair's_order": {"agree": 0, "disagree": 0, "too_close_to_tell": 1}, "mean_difference": 0.0335, "mean_absolute_difference_as_percent_of_the_mean_size": 18.8, "mean_absolute_difference_in_changes_between_members_as_percent_of_their_mean_size": null}, "HSE06 against r²SCAN+rVV10": {"on_each_member's_sign": {"agree": 2, "disagree": 0}, "on_each_pair's_order": {"agree": 0, "disagree": 0, "too_close_to_tell": 1}, "mean_difference": -0.031, "mean_absolute_difference_as_percent_of_the_mean_size": 17.4, "mean_absolute_difference_in_changes_between_members_as_percent_of_their_mean_size": null}}}]}